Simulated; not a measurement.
{"series": "Local modes of Mg_Si in β-Si₃N₄, by charge", "what_changes": "the charge", "about": "These values are gathered from the members' own records, and the series may have further members that aren't given here. A pair of members is compared in the methods that have both. The methods disagree on it if two put it in opposite orders, each by more than any stated margin, and it's otherwise too close to tell if one is within that margin. Signs are counted likewise. A percentage is null where the mean size is within the margin. Agreement between methods doesn't show that they're right.", "quantities": [{"quantity": "the harmonic wavenumber of the highest local vibrational mode of the defect's light atoms and their neighbours, in cm⁻¹", "methods_and_checks": ["Plane-wave PAW DFT in VASP, by finite displacements, in cells of 64 to 224 sites. Each method relaxes the defect itself, on one fixed lattice. A mode counts as local only outside the host's phonon bands, so a defect with none may still vibrate faster than one whose mode lies in a gap between them. Another method's value is for the mode that is highest in r²SCAN, though it may not be that method's own highest. It's r²SCAN's value times their ratio, which may be from a smaller cell or fewer k-points. A small v is a vacancy. For modes of heavier atoms, r²SCAN passed a check against 45 measured lines in semiconductors, with none in an oxide. It found no mode for one. Its harmonic values of the rest were 2.0% off on average and 9% at worst, and its changes between defects in one host were 8% off, with the right sign in 269 of the 270 that were over 3%. HSE06 was about 2% off, and PBEsol and RPBE 3 to 4% too low."], "members": [{"member": "-2", "note": "In r²SCAN it lies 8% above the host's phonon bands. It's mostly a motion of the atoms about the light ones.", "r²SCAN": 1215.0, "HSE06": 1219.0, "PBEsol": 1199.0, "RPBE": 1208.0}, {"member": "-1", "note": "In r²SCAN it lies 8% above the host's phonon bands. It's mostly a motion of the atoms about the light ones.", "r²SCAN": 1215.0, "HSE06": 1222.0, "PBEsol": 1191.0, "RPBE": 1202.0}, {"member": "0", "note": "In r²SCAN it lies 4% above the host's phonon bands, but so near them that the longest longitudinal optical waves, which the cell lacks, may reach it. It's mostly a motion of the atoms about the light ones. A small gap between its levels may soften it.", "r²SCAN": 1170.0, "HSE06": 1207.0, "PBEsol": 1156.0, "RPBE": 1163.0}], "agreement": {"margin": 10.0, "all methods": {"on_each_member's_sign": {"agree": 3, "disagree": 0}, "on_each_pair's_order": {"agree": 2, "disagree": 0, "too_close_to_tell": 1}}, "HSE06 against r²SCAN": {"on_each_member's_sign": {"agree": 3, "disagree": 0}, "on_each_pair's_order": {"agree": 2, "disagree": 0, "too_close_to_tell": 1}, "mean_difference": 16.0, "mean_absolute_difference_as_percent_of_the_mean_size": 1.3, "mean_absolute_difference_in_changes_between_members_as_percent_of_their_mean_size": 73.3}, "PBEsol against r²SCAN": {"on_each_member's_sign": {"agree": 3, "disagree": 0}, "on_each_pair's_order": {"agree": 2, "disagree": 0, "too_close_to_tell": 1}, "mean_difference": -18.0, "mean_absolute_difference_as_percent_of_the_mean_size": 1.5, "mean_absolute_difference_in_changes_between_members_as_percent_of_their_mean_size": 22.2}, "RPBE against r²SCAN": {"on_each_member's_sign": {"agree": 3, "disagree": 0}, "on_each_pair's_order": {"agree": 2, "disagree": 0, "too_close_to_tell": 1}, "mean_difference": -9.0, "mean_absolute_difference_as_percent_of_the_mean_size": 0.8, "mean_absolute_difference_in_changes_between_members_as_percent_of_their_mean_size": 13.3}}}]}